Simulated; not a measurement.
{"material": "amorphous Si₉₀Sr₁₀ oxynitride with 35% N", "family": "silicate, aluminate and oxynitride glasses", "design": {"Al": 0, "Mg": 0, "Sr": 10, "La": 0, "Y": 0, "Sc": 0, "Ta": 0, "Ti": 0, "nitrogen": 35}, "nominal_atomic_percent": {"Si": 34.39, "Sr": 3.82, "O": 40.16, "N": 21.63}, "method": "One small cell of this glass, which a learned potential quenched from the melt. r²SCAN in the DFT code relaxed the atoms without spin, in a cell whose volume the potential had set, and HSE06 was run on the result. A gap lies between a cell's highest filled and lowest empty levels at Γ, so tail and defect states count. The formation energy is from the elements' crystals and O₂ and N₂ molecules, with no correction. The quench is many orders of magnitude faster than any real melt's, and the glass has no hydrogen or pores, so a deposited film may be denser or lighter. This composition may crystallise, unmix or lose nitrogen when it is really melted.", "check_against_measurements": "None of these values has been checked against measurements.", "atoms_in_the_cell": {"N": 18, "O": 32, "Si": 28, "Sr": 3}, "shows_crystalline_order": false, "formation_energy_ev_per_atom": -2.175, "r2scan_gap_ev": 3.389, "hse06_gap_ev": 4.302, "relaxation": {"converged": true, "steps": 9, "energy_change_ev": -0.147, "largest_force_left_ev_per_angstrom": 0.047}, "structure_from_the_learned_potential": {"cubic_cell_side_angstrom": 10.23, "positions_angstrom": {"N": [[1.947, 2.854, 10.098], [8.663, 4.865, 6.121], [2.966, 7.728, 1.044], [4.735, 2.442, 9.536], [9.825, 8.751, 7.385], [1.53, 8.206, 8.886], [6.803, 8.928, 3.996], [3.024, 0.169, 9.73], [5.959, 3.334, 2.699], [1.332, 3.597, 5.13], [7.539, 1.494, 4.154], [9.707, 3.63, 8.719], [1.253, 6.644, 6.136], [8.434, 10.126, 2.118], [9.836, 8.256, 4.034], [7.847, 6.304, 3.633], [2.047, 4.576, 7.78], [4.553, 5.907, 3.121]], "O": [[5.539, 0.244, 8.326], [3.626, 1.435, 7.165], [4.477, 9.844, 5.486], [0.594, 0.747, 8.846], [7.765, 0.045, 6.514], [0.231, 1.715, 3.438], [5.945, 4.796, 5.53], [5.684, 0.71, 2.529], [3.557, 2.296, 1.914], [8.022, 7.605, 1.27], [7.315, 4.743, 8.094], [5.094, 7.283, 5.409], [4.263, 1.963, 4.473], [0.153, 5.654, 4.072], [6.696, 5.377, 1.288], [9.385, 9.173, 10.027], [8.56, 2.381, 1.734], [7.203, 2.609, 6.591], [4.144, 4.542, 0.917], [2.066, 7.107, 3.461], [8.627, 3.833, 3.722], [6.676, 9.509, 0.154], [7.947, 7.628, 5.904], [9.435, 5.469, 1.481], [9.727, 6.315, 8.296], [4.54, 8.243, 9.127], [9.687, 1.658, 5.903], [7.094, 8.346, 8.151], [4.243, 8.59, 3.266], [3.423, 5.206, 5.504], [0.663, 0.799, 1.158], [1.983, 0.889, 5.232]], "Si": [[8.035, 6.107, 1.914], [0.772, 7.14, 4.531], [5.329, 4.84, 2.023], [1.132, 3.7, 8.768], [8.194, 7.874, 4.306], [5.926, 9.068, 8.984], [3.576, 0.978, 5.603], [9.035, 4.909, 7.84], [8.169, 8.772, 6.998], [5.178, 8.678, 4.581], [7.579, 2.827, 3.064], [8.872, 5.219, 4.491], [3.664, 3.059, 0.391], [7.105, 4.259, 6.503], [1.623, 1.13, 10.081], [4.813, 2.036, 2.942], [3.486, 7.329, 2.586], [1.959, 4.836, 6.129], [4.195, 1.108, 8.686], [4.768, 5.774, 4.878], [0.235, 9.396, 8.787], [9.636, 1.126, 2.152], [8.091, 9.124, 0.791], [0.617, 7.308, 7.577], [0.798, 2.034, 5.032], [3.059, 8.569, 9.813], [8.08, 1.452, 5.79], [7.075, 0.146, 3.201]], "Sr": [[0.989, 3.989, 2.523], [0.515, 7.554, 1.383], [7.286, 2.768, 9.591]]}}, "structure_relaxed_by_dft": {"cubic_cell_side_angstrom": 10.23, "positions_angstrom": {"N": [[1.969, 2.843, 10.105], [8.687, 4.881, 6.128], [2.951, 7.709, 1.031], [4.767, 2.425, 9.541], [9.813, 8.761, 7.364], [1.515, 8.227, 8.877], [6.796, 8.929, 3.985], [3.043, 0.162, 9.751], [5.959, 3.324, 2.703], [1.363, 3.581, 5.121], [7.576, 1.468, 4.125], [9.696, 3.643, 8.763], [1.228, 6.625, 6.125], [8.405, 10.129, 2.07], [9.833, 8.262, 4.038], [7.853, 6.314, 3.632], [2.06, 4.507, 7.774], [4.552, 5.918, 3.121]], "O": [[5.511, 0.198, 8.326], [3.621, 1.44, 7.173], [4.481, 9.854, 5.481], [0.618, 0.752, 8.848], [7.742, 0.057, 6.497], [0.231, 1.7, 3.449], [5.947, 4.81, 5.527], [5.67, 0.698, 2.525], [3.568, 2.306, 1.918], [8.077, 7.58, 1.27], [7.338, 4.745, 8.082], [5.081, 7.299, 5.397], [4.246, 1.961, 4.473], [0.15, 5.668, 4.035], [6.73, 5.335, 1.294], [9.346, 9.202, 9.988], [8.57, 2.399, 1.752], [7.191, 2.632, 6.527], [4.191, 4.533, 0.896], [2.055, 7.117, 3.445], [8.597, 3.851, 3.744], [6.6, 9.398, 0.18], [7.93, 7.634, 5.896], [9.461, 5.441, 1.481], [9.765, 6.303, 8.286], [4.506, 8.183, 9.096], [9.682, 1.692, 5.913], [7.103, 8.353, 8.154], [4.217, 8.605, 3.261], [3.418, 5.22, 5.493], [0.648, 0.784, 1.16], [1.975, 0.87, 5.26]], "Si": [[8.068, 6.085, 1.92], [0.77, 7.144, 4.523], [5.335, 4.846, 2.039], [1.128, 3.68, 8.782], [8.196, 7.884, 4.302], [5.888, 9.017, 8.975], [3.566, 0.977, 5.616], [9.061, 4.912, 7.843], [8.156, 8.783, 6.984], [5.161, 8.688, 4.57], [7.588, 2.831, 3.077], [8.89, 5.239, 4.503], [3.693, 3.047, 0.385], [7.119, 4.277, 6.491], [1.632, 1.122, 10.094], [4.805, 2.021, 2.956], [3.472, 7.344, 2.577], [1.963, 4.827, 6.137], [4.207, 1.104, 8.684], [4.766, 5.788, 4.891], [0.225, 9.414, 8.761], [9.63, 1.121, 2.169], [8.066, 9.093, 0.754], [0.61, 7.325, 7.559], [0.806, 2.028, 5.047], [3.047, 8.557, 9.805], [8.089, 1.464, 5.78], [7.069, 0.133, 3.181]], "Sr": [[1.071, 3.999, 2.571], [0.488, 7.612, 1.416], [7.261, 2.991, 9.773]]}}, "run_times": ["a learned potential's quench at 7 K/ps in LAMMPS, 4 melts to a run, 4 runs (398 atoms): 3,651 to 5,310 s each on 4 vCPUs (AMD EPYC, Intel Xeon).", "a learned potential's quench of 6 small cells in LAMMPS (81 atoms): 297 s on 4 vCPUs (AMD EPYC).", "r²SCAN relaxation, 6 runs (76 to 81 atoms): 36 to 63 s each on 16 vCPUs (AMD EPYC, Intel Xeon).", "r²SCAN single point, 6 runs (76 to 81 atoms): 7 to 24 s each on 16 vCPUs (AMD EPYC, Intel Xeon).", "HSE06 single point, 6 runs (76 to 81 atoms): 16 to 29 s each on 16 vCPUs (AMD EPYC, Intel Xeon)."]}